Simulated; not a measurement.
{"formula": "YAt2Br", "space_group": "C2/m", "property": "orbital make-up of the electronic states", "method": {"name": "r²SCAN+rVV10, with Löwdin's projections of the states", "program": "our DFT code", "known_error": "In our tests on 61 crystals, our DFT code and VASP agreed within 0.05 eV on a centre and 1 point on a share nine times in ten, but another choice of orbitals often changes a share by 10 to 60% of itself, and typically moves a centre by 0.1 eV, or by 0.3 for an early metal's d and 0.7 for a metal's p."}, "notes": ["Our DFT code projects the states on free atoms' orbitals, made orthogonal by Löwdin's method, and our own script averages over energy, so counts and shares are approximate.", "A shell's centre is the mean energy of the middle 80% of its filled states, over all its element's atoms, and its marks are the means around their 10% and 90% points. Its count includes its share of the bonds, so a formally empty shell has one too.", "Energies are from the valence-band top, and states are counted down to −17 eV. A shell may have gaps between its marks, so its centre is a mean and needn't be a level. Weight in a distant band can pull a mark far out, and the centre too.", "The shares of the highest filled and the lowest empty state are means over any states that are degenerate with them. Those within 0.3 eV can differ, since a flatter band nearby can outweigh that state.", "The rest of the states lies in shells that aren't named, such as most elements' outer s, or in no orbital, as between the atoms. Most metals' empty p shells aren't projected on, so their neighbours' counts and shares take in part of that weight.", "The d shell of Y is wide enough to take in part of the neighbours' states, so its weight in the filled states can be too high.", "These states are calculated without spin–orbit coupling, which would split At 6p and Br 4p.", "The remaining notes are on the crystal's structure and ground state.", "Nearly all the compounds of At from which the hull is built are copies of like elements' compounds, so a missing competing phase is likelier than usual.", "Spin–orbit coupling, left out unless a result names it, is strong in At. In our r²SCAN tests it raised four astatides' formation energies by 0.2 eV per At atom, lowered KAtF₄'s by as much, and narrowed the astatides' gaps by up to 0.9 eV.", "The gap in r²SCAN+rVV10 is typically 20 to 30% too narrow, by our tests.", "With spin–orbit coupling a gap in r²SCAN+rVV10 is usually too narrow, so it needn't be nearer the real one than the gap without."], "values": {"filled_shells": {"Y 4d": {"electrons_per_atom": 1.7, "centre_eV": null, "lower_mark_eV": null, "upper_mark_eV": -1.0}, "At 6p": {"electrons_per_atom": 5.3, "centre_eV": -1.54, "lower_mark_eV": -2.8, "upper_mark_eV": -0.5}, "Br 4p": {"electrons_per_atom": 5.4, "centre_eV": -2.84, "lower_mark_eV": -3.6, "upper_mark_eV": -1.6}}, "shares_within_0.3_eV_of_the_valence_band_top_percent": {"At 6p": 93, "Y 4d": 4, "Br 4p": 2, "the rest": 1}, "shares_within_0.3_eV_of_the_conduction_band_bottom_percent": {"Y 4d": 84, "At 6p": 8, "Br 4p": 4, "the rest": 5}, "shares_of_the_highest_filled_state_percent": {"At 6p": 95, "Br 4p": 2, "Y 4d": 2, "the rest": 1}, "shares_of_the_lowest_empty_state_percent": {"Y 4d": 82, "At 6p": 9, "Br 4p": 3, "the rest": 5}}, "structure": {"cell": {"a": 7.586, "b": 12.723, "c": 7.482, "beta": 108.75}, "sites": [["Y", "4g", 0, 0.1619, 0], ["At", "8j", 0.249, 0.3334, 0.2575], ["Br", "4i", 0.21, 0, 0.2249]], "relaxed_in": "r²SCAN+rVV10", "starting_structure": "a guess, made by putting other elements into another crystal's structure, with its cell estimated from like compounds, by learned potentials and a fit to DFT's volumes"}, "ground_state": {"method": "r²SCAN+rVV10", "program": "our DFT code", "energy_above_hull_meV_per_atom": 15, "magnetic_order": "none"}, "notes_on_the_results": {"notes": ["Part of Y 4d lies far down, among the s bands, which pull its lower mark down to −10.7 eV, and can pull its centre too, which comes out at −2.77 eV, so neither is given as a value."]}, "run_times": {"this_property": ["Our DFT code, r²SCAN+rVV10 single point with density of states (8 atoms, 4×4×4 k-mesh, 648-point k-mesh for the density of states): 48 s on 16 vCPUs (Intel Xeon)."]}}